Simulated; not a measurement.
{"formula": "Tl3GdS3", "space_group": "P2_1/m", "property": "magnetic ground state among collinear orders", "method": {"name": "r²SCAN+rVV10", "program": "dft", "known_error": "On compounds whose moments are Gd's in our tests, it told rightly whether a magnet has a net moment or is an antiferromagnet in 74 of 88, and gave a net moment to 14 of the 68 antiferromagnets. Its competing phases and elements may have used any of our builds. Put on one zero, their energies agreed within 0.13 meV per atom in nine of ten, but about one magnetic run in fifty ended in another state."}, "notes": ["The moments are spins alone, and a site's is that within a sphere whose radius is about 0.4 of its atom's shortest bond.", "The values with spin–orbit coupling rest on a further run, with no atom moved and the spins started along c. All the others leave it out.", "The gap in r²SCAN+rVV10 is typically 20 to 30% too narrow, by our tests.", "With spin–orbit coupling a gap in r²SCAN+rVV10 is usually too narrow, so it needn't be nearer the real one than the gap without."], "caution": "Some of these results are doubtful; see the notes after them.", "structure": {"cell": {"a": 8.569, "b": 4.047, "c": 11.698, "beta": 96.43}, "sites": [["Tl", "2e", 0.1062, 0.25, 0.3525], ["Tl", "2e", 0.1755, 0.25, 0.856], ["Tl", "2e", 0.6637, 0.25, 0.8829], ["Gd", "2e", 0.6121, 0.25, 0.3831], ["S", "2e", 0.1678, 0.25, 0.6035], ["S", "2e", 0.5815, 0.25, 0.1473], ["S", "2e", 0.6101, 0.25, 0.6191]], "relaxed_in": "r²SCAN+rVV10", "starting_structure": "a guess, made by putting other elements into another crystal's structure, and relaxing or resizing it with learned potentials"}, "values": {"magnetic_order": "antiferromagnetic", "kind_of_order_is_decided_in_this_method": true, "net_moment_μB_per_formula_unit": 0.0, "site_moments_μB": {"Gd": [6.96, -6.96]}, "with_spin_orbit": {"sizes_of_spin_moments_μB": {"Gd": 6.93}}, "without_it_on_the_same_k_points": {"sizes_of_spin_moments_μB": {"Gd": 6.96}}, "list_of_orders": [{"order": "the ground state's order (spins opposed in 3/4 of the Gd–Gd pairs at 4.05 Å, half at 7.19 Å and half at 9.18 Å)", "energy_meV_per_magnetic_atom": -2.3}, {"order": "spins opposed in half of the Gd–Gd pairs at 4.05 Å, none at 7.19 Å and all at 9.18 Å", "energy_meV_per_magnetic_atom": -2.0}, {"order": "spins opposed in half of the Gd–Gd pairs at 4.05 Å, none at 7.19 Å and none at 9.18 Å", "energy_meV_per_magnetic_atom": -1.9}, {"order": "spins opposed in half of the Gd–Gd pairs at 4.05 Å, all at 7.19 Å and all at 9.18 Å", "energy_meV_per_magnetic_atom": -1.9}, {"order": "parallel spins", "energy_meV_per_magnetic_atom": 0}]}, "ground_state": {"method": "r²SCAN+rVV10", "program": "dft", "energy_above_hull_meV_per_atom": 0}, "notes_on_the_results": {"notes": ["By their coarse meshes of k-points, the list's energies can be several meV off.", "Spins are opposed in 3/4 of the Gd–Gd pairs at 4.05 Å. The spins form alternating (012) layers, 3.3 Å apart.", "This is the lowest state found from nine collinear starts. The list's distances and energies, per Gd, are from rougher runs with fewer k-points, on the structure relaxed from parallel spins. With the full k-points, and relaxed only where that promised a gain, this state lies 2.3 meV per Gd below parallel spins. Relaxing this order promised next to no gain, so its structure is the one to which the parallel start relaxed. The list leaves out further states, from −1.9 up.", "The ground state's band edges weren't searched for again with spin–orbit coupling, so its gap with that may be too wide."]}}